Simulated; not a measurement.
{"series": "Single impacts of Kr at 25 eV on Si(100)-(2×1), with one H on each dimer atom, along the normal", "what_changes": "the aim", "about": "These values are gathered from the members' own records, and the series may have further members that aren't given here. A pair of members is compared in the methods that have both. The methods disagree on it if two put it in opposite orders, each by more than any stated margin, and it's otherwise too close to tell if one is within that margin. Signs are counted likewise. A percentage is null where the mean size is within the margin. Agreement between methods doesn't show that they're right.", "quantities": [{"quantity": "the projectile's greatest depth beneath the host's highest atom, in Å", "methods_and_checks": ["Each value is from one trajectory of a neutral atom into a slab at rest, by Born–Oppenheimer dynamics in VASP in the functional that is named. It hasn't been checked against measurements."], "members": [{"member": "a point 0.1 Å from the highest Si atom", "note": "Its own record lists a doubt.", "r²SCAN": 1.7}, {"member": "point 1 of an evenly scattered sequence", "note": "Its own record lists a doubt.", "r²SCAN": 3.87}]}, {"quantity": "the greatest kinetic energy of any of the slab's atoms, in eV", "methods_and_checks": ["Each value is from one trajectory of a neutral atom into a slab at rest, by Born–Oppenheimer dynamics in VASP in the functional that is named. It hasn't been checked against measurements."], "members": [{"member": "a point 0.1 Å from the highest Si atom", "note": "Its own record lists a doubt.", "r²SCAN": 9.4}, {"member": "point 1 of an evenly scattered sequence", "note": "Its own record lists a doubt.", "r²SCAN": 8.28}]}, {"quantity": "the potential energy at the step with the greatest force on the projectile, in eV", "methods_and_checks": ["Single points in VASP on structures from one r²SCAN trajectory for each member, counted from the slab at rest and the projectile far away. All the methods share those structures, and what an impact leaves is partly chance, so their agreement doesn't make a jump between members a trend. No such energy has been checked against a measurement."], "members": [{"member": "a point 0.1 Å from the highest Si atom", "note": "Its own record lists a doubt.", "r²SCAN": 8.73, "r²SCAN+rVV10": 8.54, "PBEsol": 8.04, "RPBE": 9.17}, {"member": "point 1 of an evenly scattered sequence", "note": "Its own record lists a doubt.", "r²SCAN": 11.13, "r²SCAN+rVV10": 10.9, "PBEsol": 10.17, "RPBE": 11.66}], "agreement": {"margin": 0.2, "all methods": {"on_each_member's_sign": {"agree": 2, "disagree": 0}, "on_each_pair's_order": {"agree": 1, "disagree": 0}}, "r²SCAN+rVV10 against r²SCAN": {"on_each_member's_sign": {"agree": 2, "disagree": 0}, "on_each_pair's_order": {"agree": 1, "disagree": 0}, "mean_difference": -0.21, "mean_absolute_difference_as_percent_of_the_mean_size": 2.1, "mean_absolute_difference_in_changes_between_members_as_percent_of_their_mean_size": 1.7}, "PBEsol against r²SCAN": {"on_each_member's_sign": {"agree": 2, "disagree": 0}, "on_each_pair's_order": {"agree": 1, "disagree": 0}, "mean_difference": -0.825, "mean_absolute_difference_as_percent_of_the_mean_size": 8.3, "mean_absolute_difference_in_changes_between_members_as_percent_of_their_mean_size": 11.2}, "RPBE against r²SCAN": {"on_each_member's_sign": {"agree": 2, "disagree": 0}, "on_each_pair's_order": {"agree": 1, "disagree": 0}, "mean_difference": 0.485, "mean_absolute_difference_as_percent_of_the_mean_size": 4.9, "mean_absolute_difference_in_changes_between_members_as_percent_of_their_mean_size": 3.7}}}, {"quantity": "the lasting energy of the relaxed slab and of all that left it, in eV", "methods_and_checks": ["Single points in VASP on structures from one r²SCAN trajectory for each member, counted from the slab at rest and the projectile far away. All the methods share those structures, and what an impact leaves is partly chance, so their agreement doesn't make a jump between members a trend. No such energy has been checked against a measurement. The periodic cells are small, which can change what leaves and the damage. Such cells were tested against much larger ones with Ar, on a learned potential. Where either cell lost an atom off its top, both lost as many in about 70%. The counts of broken bonds differed by 28% of their mean. Bonds are judged by distance."], "members": [{"member": "a point 0.1 Å from the highest Si atom", "note": "One k-point couples the damage to its periodic images, so each method's value includes +0.61 eV, by which a shifted 2×2 mesh changes r²SCAN's on the same structures. Its own record lists a doubt.", "r²SCAN": 8.0, "r²SCAN+rVV10": 7.89, "PBEsol": 6.89, "RPBE": 7.54}, {"member": "point 1 of an evenly scattered sequence", "note": "One k-point couples the damage to its periodic images, so each method's value includes +0.71 eV, by which a shifted 2×2 mesh changes r²SCAN's on the same structures. Its own record lists a doubt.", "r²SCAN": 10.01, "r²SCAN+rVV10": 9.89, "PBEsol": 8.64, "RPBE": 8.95}], "agreement": {"margin": 0.3, "all methods": {"on_each_member's_sign": {"agree": 2, "disagree": 0}, "on_each_pair's_order": {"agree": 1, "disagree": 0}}, "r²SCAN+rVV10 against r²SCAN": {"on_each_member's_sign": {"agree": 2, "disagree": 0}, "on_each_pair's_order": {"agree": 1, "disagree": 0}, "mean_difference": -0.115, "mean_absolute_difference_as_percent_of_the_mean_size": 1.3, "mean_absolute_difference_in_changes_between_members_as_percent_of_their_mean_size": 0.5}, "PBEsol against r²SCAN": {"on_each_member's_sign": {"agree": 2, "disagree": 0}, "on_each_pair's_order": {"agree": 1, "disagree": 0}, "mean_difference": -1.24, "mean_absolute_difference_as_percent_of_the_mean_size": 13.8, "mean_absolute_difference_in_changes_between_members_as_percent_of_their_mean_size": 12.9}, "RPBE against r²SCAN": {"on_each_member's_sign": {"agree": 2, "disagree": 0}, "on_each_pair's_order": {"agree": 1, "disagree": 0}, "mean_difference": -0.76, "mean_absolute_difference_as_percent_of_the_mean_size": 8.4, "mean_absolute_difference_in_changes_between_members_as_percent_of_their_mean_size": 29.9}}}]}